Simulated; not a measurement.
{"title": "Ordered monolayers of R–SH (R = phenyl) on bare WC(0001), ending in W", "method": "Plane-wave PAW DFT in VASP 6.6.1, at 0 K with no vibrations. rev-vdW-DF2 relaxed the structures, and r²SCAN+rVV10, optB88-vdW and BEEF-vdW are single points on those. The three vdW-DFs use VASP's recommended PAW datasets at 500 eV, and r²SCAN+rVV10 harder ones at 600 eV. The single points have real-space projectors, a dipole correction and on a metal a finer mesh of k-points than the relaxations. Smearing is Gaussian, of 0.15 eV on a metal and otherwise 0.03, and energies are extrapolated to none. At each density, rigid molecules with extended chains were packed from random starts, the learned potential PET-MAD-S with D3 relaxed and varied the best of those, and DFT relaxed the lowest few. The free molecule is the lowest of up to four conformers, with its chain extended. Further searches started with a ring lying flat on the face, and at each density also with an upright molecule beside it. That one had to stay bound to the face.", "known_errors": "This kind of calculation missed our marks against measured monolayers, each of which was compared at its measured density, or else at the one with the lowest energy per molecule. For 33 layers the change of work function was off by 0.5 to 0.6 eV (69 to 87%, by the functional), mostly too negative, which is about as poor as guessing one value. Only 8 of those were measured from a clean face, and there rev-vdW-DF2 was off by 0.4 eV (56%). The tilts of 22 were off by 23° (109%), mostly too large. The thicknesses of 13 were off by 18%, and the densities of 18 by 19%, both mostly too small. The energies are unchecked. A second, harder search of 55 random layers found a packing over 0.1 eV lower for 3 of them, by up to 0.3 eV (16%). It moved their changes of work function, which depend strongly on the packing, by about 0.14 eV (12%) on average, and by up to 1.6 eV. Finer k-points moved 16 layers' energies by at most 0.02 eV (0.3% on average). The layer is a perfect crystal with at most three molecules in its cell, on a flat face. So small a cell can space the heads unevenly, which overstates a layer's crowding. A real layer has disordered chains, domains and pinholes, and may rebuild the face, as thiolates do on Cu, Ag and Au by binding adatoms. The search started from the stated form of the head, with acidic protons free to move, so another form may be lower. No barrier to forming the layer, or to its falling apart, was calculated. The energies leave out the entropy that a gas loses on binding, and any solvent, so they don't by themselves say which density forms. ", "face": {"name": "bare WC(0001), ending in W", "made": "The slab was cut from the bulk crystal, with 7 atomic layers, and W outermost on both sides. The lowest 3 are held at the bulk's places. It keeps the lattice constants of r²SCAN+rVV10, and was relaxed again in each layer's own cell."}, "molecule": {"formula": "C₆H₆S", "smiles": "Sc1ccccc1", "R": "phenyl"}, "equation": "R–SH → RS* + ½ H₂", "notation": "* marks what is on the face, and a negative energy is downhill from the clean face and the gas. A tilt is from the face's normal, and the thickness runs from the clean face's highest atom to each molecule's highest, both other than H, and is averaged over the cell's molecules. The change of work function is that of the vacuum level over the face, against that under the slab.", "layers": [{"molecules_per_nm²": 4.55, "area_per_molecule_Å²": 22.0, "molecules_in_the_cell": 2, "k_points": "5×8", "energy_of_the_equation_per_molecule_eV": {"rev-vdW-DF2": -2.72, "r²SCAN+rVV10": -2.82, "optB88-vdW": -2.77, "BEEF-vdW": -2.3}, "energy_per_area_in_rev-vdW-DF2_eV_per_nm²": -12.4, "change_of_work_function_eV": {"rev-vdW-DF2": -2.18, "r²SCAN+rVV10": -2.44, "optB88-vdW": -2.13, "BEEF-vdW": -2.09}, "work_function_of_the_clean_slab_eV": {"rev-vdW-DF2": 5.12, "r²SCAN+rVV10": 5.15, "optB88-vdW": 5.1, "BEEF-vdW": 5.11}, "tilt_of_each_tail_degrees": [3, 4], "thickness_Å": 6.3, "each_molecule's_bonds_to_the_face_Å": ["S–W 2.43, S–W 2.43, S–W 2.45", "S–W 2.43, S–W 2.43, S–W 2.45"], "packings_relaxed_with_the_potential": 63, "DFT's_other_packings_above_it_eV_per_molecule": [0.11, 0.2]}, {"molecules_per_nm²": 3.9, "area_per_molecule_Å²": 25.6, "molecules_in_the_cell": 2, "k_points": "4×8", "energy_of_the_equation_per_molecule_eV": {"rev-vdW-DF2": -3.0, "r²SCAN+rVV10": -3.04, "optB88-vdW": -2.93, "BEEF-vdW": -2.25}, "energy_per_area_in_rev-vdW-DF2_eV_per_nm²": -11.7, "change_of_work_function_eV": {"rev-vdW-DF2": -1.95, "r²SCAN+rVV10": -2.17, "optB88-vdW": -1.9, "BEEF-vdW": -1.85}, "work_function_of_the_clean_slab_eV": {"rev-vdW-DF2": 5.12, "r²SCAN+rVV10": 5.15, "optB88-vdW": 5.1, "BEEF-vdW": 5.11}, "tilt_of_each_tail_degrees": [67, 12], "thickness_Å": 5.0, "each_molecule's_bonds_to_the_face_Å": ["C–W 2.29, C–W 2.40, S–W 2.40, C–W 2.46, C–W 2.48, C–W 2.56, S–W 2.57, S–W 2.72", "S–W 2.41, S–W 2.45, S–W 2.48"], "packings_relaxed_with_the_potential": 58, "DFT's_other_packings_above_it_eV_per_molecule": [0.18, 0.33], "doubts": ["Some of these results are doubtful; see the notes after them."], "notes_on_the_results": {"doubts": ["A ring has leant over, and binds the metal through its own carbons, so its values are unlike an upright layer's, which in BEEF-vdW is often the lower."]}}, {"molecules_per_nm²": 3.42, "area_per_molecule_Å²": 29.3, "molecules_in_the_cell": 2, "k_points": "6×6", "energy_of_the_equation_per_molecule_eV": {"rev-vdW-DF2": -3.36, "r²SCAN+rVV10": -3.47, "optB88-vdW": -3.18, "BEEF-vdW": -2.53}, "energy_per_area_in_rev-vdW-DF2_eV_per_nm²": -11.5, "change_of_work_function_eV": {"rev-vdW-DF2": -1.86, "r²SCAN+rVV10": -2.1, "optB88-vdW": -1.8, "BEEF-vdW": -1.75}, "work_function_of_the_clean_slab_eV": {"rev-vdW-DF2": 5.13, "r²SCAN+rVV10": 5.16, "optB88-vdW": 5.09, "BEEF-vdW": 5.11}, "tilt_of_each_tail_degrees": [88, 2], "thickness_Å": 4.3, "each_molecule's_bonds_to_the_face_Å": ["C–W 2.17, C–W 2.20, C–W 2.27, C–W 2.41, S–W 2.46, S–W 2.49, C–W 2.50, C–W 2.51, C–W 2.55, S–W 2.58, C–W 2.66, C–W 2.69, C–W 2.75, C–W 2.81", "S–W 2.41, S–W 2.46, S–W 2.47"], "packings_relaxed_with_the_potential": 53, "doubts": ["Some of these results are doubtful; see the notes after them."], "notes_on_the_results": {"doubts": ["A ring has leant over, and binds the metal through its own carbons, so its values are unlike an upright layer's, which in BEEF-vdW is often the lower."]}}], "between_the_densities": {"molecules_per_nm²_with_the_lowest_energy_per_molecule": {"rev-vdW-DF2": 3.42, "r²SCAN+rVV10": 3.42, "optB88-vdW": 3.42, "BEEF-vdW": 3.42}, "one_density_is_within_0.05_eV_of_the_lowest_in_every_method": true, "energy_of_each_added_molecule_eV": {"from 3.42 to 3.90 per nm²": {"rev-vdW-DF2": -0.5, "r²SCAN+rVV10": 0.0, "optB88-vdW": -1.2, "BEEF-vdW": -0.3}, "from 3.90 to 4.55 per nm²": {"rev-vdW-DF2": -1.1, "r²SCAN+rVV10": -1.5, "optB88-vdW": -1.8, "BEEF-vdW": -2.6}}, "note": "An added molecule's energy is a small difference between two layers, which magnifies their errors several times."}, "structure_of_one_layer": {"molecules_per_nm²": 4.55, "cell_Å": [[-7.553, -4.361, 0.0], [2.518, -4.361, 0.0], [0.0, 0.0, 36.0]], "atoms_Å": ["W -5.04 -5.81 1.00 held", "C -3.36 -5.81 2.42 held", "W -5.04 -5.81 3.83 held", "C -3.36 -5.81 5.26", "W -5.03 -5.81 6.68", "C -3.36 -5.81 8.12", "W -5.03 -5.80 9.50", "W -2.52 -4.36 1.00 held", "C -0.84 -4.36 2.42 held", "W -2.52 -4.36 3.83 held", "C -0.84 -4.36 5.26", "W -2.52 -4.36 6.68", "C -0.84 -4.36 8.12", "W -2.51 -4.38 9.50", "W -5.04 -2.91 1.00 held", "C -3.36 -2.91 2.42 held", "W -5.04 -2.91 3.83 held", "C -3.36 -2.91 5.26", "W -5.04 -2.91 6.68", "C -3.36 -2.91 8.13", "W -5.05 -2.91 9.50", "W 0.00 -2.91 1.00 held", "C 1.68 -2.91 2.42 held", "W 0.00 -2.91 3.83 held", "C 1.68 -2.91 5.26", "W -0.00 -2.91 6.68", "C 1.68 -2.91 8.13", "W -0.02 -2.91 9.50", "W -2.52 -1.45 1.00 held", "C -0.84 -1.45 2.42 held", "W -2.52 -1.45 3.83 held", "C -0.84 -1.45 5.26", "W -2.52 -1.45 6.68", "C -0.84 -1.45 8.12", "W -2.51 -1.44 9.50", "W 0.00 0.00 1.00 held", "C -5.87 -4.36 2.42 held", "W 0.00 0.00 3.83 held", "C -5.87 -4.36 5.26", "W 0.00 -0.00 6.68", "C -5.88 -4.36 8.12", "W 0.01 -0.02 9.50", "S -3.37 -2.93 11.24", "C -3.44 -2.96 13.05", "C -2.33 -3.40 13.77", "C -2.40 -3.44 15.16", "C -3.58 -3.05 15.81", "C -4.68 -2.61 15.08", "C -4.62 -2.56 13.68", "H -1.42 -3.71 13.24", "H -1.54 -3.79 15.73", "H -3.63 -3.09 16.90", "H -5.60 -2.31 15.58", "H -5.47 -2.22 13.09", "S 1.70 -2.91 11.24", "C 1.59 -2.97 13.04", "C 1.34 -4.19 13.66", "C 1.26 -4.23 15.06", "C 1.44 -3.06 15.81", "C 1.69 -1.85 15.16", "C 1.77 -1.79 13.77", "H 1.21 -5.10 13.06", "H 1.06 -5.19 15.55", "H 1.38 -3.10 16.90", "H 1.83 -0.93 15.74", "H 1.97 -0.85 13.25"]}, "run_times": ["rev-vdW-DF2 relaxation of a molecule in VASP, with the learned potential PET-MAD-S choosing the steps (13 atoms): 258 s on 32 vCPUs (AMD EPYC).", "single points of a molecule in VASP, in rev-vdW-DF2, optB88-vdW, BEEF-vdW (13 atoms): 193 s on 32 vCPUs (AMD EPYC).", "single points of a molecule in VASP, in r²SCAN+rVV10 (13 atoms): 223 s on 32 vCPUs (AMD EPYC).", "rev-vdW-DF2 relaxation of a molecule in VASP, with the learned potential PET-MAD-S choosing the steps (2 atoms): 160 s on 8 vCPUs (AMD EPYC).", "single points of a molecule in VASP, in rev-vdW-DF2, optB88-vdW, BEEF-vdW (2 atoms): 206 s on 8 vCPUs (AMD EPYC).", "single points of a molecule in VASP, in r²SCAN+rVV10 (2 atoms): 183 s on 8 vCPUs (AMD EPYC).", "search over packings with the learned potential PET-MAD-S and D3, 5 runs (66 to 80 atoms): 170 to 585 s each on 32 vCPUs (Intel Xeon).", "rev-vdW-DF2 relaxation in VASP, with the learned potential PET-MAD-S choosing the steps, 10 runs (56 to 80 atoms): 925 to 5,571 s each on 32 vCPUs (AMD EPYC, Intel Xeon).", "rev-vdW-DF2 relaxation in VASP, with the learned potential PET-MAD-S choosing the steps, 13 runs (28 to 49 atoms): 900 to 6,831 s each on 16 vCPUs (AMD EPYC, Intel Xeon).", "single points in VASP, in rev-vdW-DF2, optB88-vdW, BEEF-vdW, 5 runs (56 to 80 atoms): 1,926 to 4,125 s each on 32 vCPUs (AMD EPYC, Intel Xeon).", "single points in VASP, in rev-vdW-DF2, optB88-vdW, BEEF-vdW, 3 runs (42 to 49 atoms): 3,408 to 4,214 s each on 16 vCPUs (AMD EPYC).", "single points in VASP, in r²SCAN+rVV10, 6 runs (42 to 80 atoms): 2,812 to 6,342 s each on 32 vCPUs (AMD EPYC, Intel Xeon).", "single points in VASP, in rev-vdW-DF2, with spin, 3 runs (66 to 80 atoms): 767 to 1,494 s each on 32 vCPUs (AMD EPYC, Intel Xeon).", "search over packings with the learned potential PET-MAD-S and D3, 2 runs (40 atoms): 184 to 188 s each on 16 vCPUs (AMD EPYC, Intel Xeon)."]}